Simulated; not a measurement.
{"formula": "YNi2Ge", "space_group": "R-3m", "property": "Bader charges", "method": {"name": "r²SCAN, with Bader's analysis of the density", "program": "our DFT code", "known_error": "In our tests on over 100 crystals, our DFT code's and VASP's mean charges of an element differed by 0.01 e in the median, and by about 0.3 e at most, in perchlorates, where our DFT code's match a calculation with all the electrons."}, "notes": ["A Bader charge is not an oxidation state: in a salt it's usually smaller, and in an alloy it also counts how the atoms share the space.", "Our own script averages the atoms' charges, and gives any maximum of the density on a bond between two like atoms of a non-metal or metalloid to those atoms.", "Electrons between the atoms, as in an electride, count as an atom's unless the density has a maximum there."], "caution": "The crystal's structure or ground state is in some doubt; see the notes after the results.", "values": {"mean_charges_e": {"Y": 1.71, "Ni": -0.65, "Ge": -0.41}, "mean_basin_volumes_Å3": {"Y": 15.8, "Ni": 15.9, "Ge": 18.4}}, "structure": {"cell": {"a": 4.043, "c": 13.976}, "sites": [["Y", "3a", 0, 0, 0], ["Ni", "6c", 0, 0, 0.1996], ["Ge", "3b", 0, 0, 0.5]], "relaxed_in": "r²SCAN", "starting_structure": "a guess, made by putting other elements into a known structure and scaling its cell"}, "ground_state": {"method": "r²SCAN", "program": "our DFT code", "energy_above_hull_meV_per_atom": 86, "magnetic_order": "none"}, "notes_on_the_results": {"notes": ["The remaining notes are on the crystal's structure and ground state.", "Another structure of this formula, one built by analogy with a form of YPd₂Ge, in space group Pnma, lies 47 meV per atom below the crystal."]}, "run_times": {"this_property": ["Our DFT code, r²SCAN single point with Bader charges (4 atoms, 4,000 k-points): 34 s on 4 vCPUs (Intel Xeon)."]}}